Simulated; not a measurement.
{"material": "amorphous Ge₃₂Te₆₈", "family": "chalcogenide glasses", "design": {"Ge": 32, "As": 0, "Sb": 0, "Si": 0, "Ga": 0, "chalcogens": {"Te": 100}}, "nominal_atomic_percent": {"Ge": 32, "Te": 68.0}, "method": "One small cell of this glass, which a learned potential quenched from the melt. r²SCAN-D3 in the DFT code relaxed the atoms without spin, in a cell whose volume the potential had set, and HSE06 was run on the result. A gap lies between a cell's highest filled and lowest empty levels at Γ. The gap without tail states leaves about four orbitals per hundred atoms out of each band. The formation energy is from the elements' crystals, with no correction. The quench is many orders of magnitude faster than any real melt's, and the glass has no hydrogen or pores, so a deposited film may be denser or lighter. This composition may crystallise or unmix when it is really melted. In tests r²SCAN-D3 lowered the potential's resting cells by 20 to 75 meV/atom, so the potential's structures are approximate.", "check_against_measurements": "None of these values has been checked against measurements.", "atoms_in_the_cell": {"Ge": 26, "Te": 55}, "shows_crystalline_order": false, "formation_energy_ev_per_atom": 0.073, "r2scan_gap_ev": 0.244, "r2scan_gap_without_tail_states_ev": 0.773, "hse06_gap_ev": 0.384, "hse06_gap_without_tail_states_ev": 1.059, "relaxation": {"converged": true, "steps": 14, "energy_change_ev": -1.707, "largest_force_left_ev_per_angstrom": 0.045}, "structure_from_the_learned_potential": {"cubic_cell_side_angstrom": 14.073, "positions_angstrom": {"Ge": [[0.658, 12.561, 2.433], [12.548, 5.88, 8.814], [4.969, 9.043, 13.147], [12.578, 5.848, 4.476], [7.383, 6.785, 2.406], [6.628, 3.676, 0.658], [10.599, 7.712, 8.55], [12.815, 8.751, 1.85], [0.749, 11.794, 9.878], [12.112, 10.2, 12.505], [7.214, 8.669, 10.67], [7.753, 4.566, 6.546], [6.638, 13.994, 14.067], [0.425, 2.132, 9.146], [1.118, 8.906, 4.478], [1.291, 2.294, 1.645], [5.633, 3.516, 7.854], [0.656, 8.311, 11.292], [10.501, 4.676, 3.476], [9.98, 1.917, 0.145], [8.124, 9.061, 5.524], [6.983, 2.358, 11.176], [13.602, 6.451, 0.722], [3.45, 0.368, 8.933], [7.242, 2.772, 3.059], [9.977, 13.541, 11.0]], "Te": [[1.727, 7.997, 7.555], [0.519, 11.193, 12.464], [9.969, 0.635, 8.585], [5.657, 6.113, 0.572], [8.686, 6.602, 10.037], [8.301, 13.084, 5.957], [2.66, 4.754, 12.799], [4.689, 8.017, 10.687], [3.267, 11.834, 9.144], [13.28, 13.78, 9.204], [12.265, 7.588, 12.137], [1.128, 6.075, 9.584], [8.573, 0.349, 1.732], [8.647, 3.858, 13.003], [5.055, 1.312, 3.591], [5.918, 0.915, 8.237], [7.093, 9.269, 3.127], [7.667, 9.358, 13.111], [7.479, 10.732, 9.061], [2.396, 1.615, 10.945], [11.616, 0.584, 12.678], [4.116, 11.589, 12.563], [7.473, 13.169, 11.714], [9.124, 2.695, 5.171], [12.532, 0.407, 5.238], [0.757, 5.739, 3.11], [6.393, 12.583, 4.032], [4.042, 6.721, 6.328], [12.191, 12.906, 3.02], [9.981, 10.909, 5.75], [13.593, 9.714, 8.754], [1.49, 14.065, 0.474], [9.866, 6.537, 1.657], [3.453, 3.438, 2.608], [2.45, 12.873, 4.312], [11.94, 3.984, 10.58], [10.806, 11.075, 10.402], [5.072, 1.973, 13.38], [0.956, 11.235, 5.904], [6.309, 5.199, 4.296], [1.139, 10.015, 1.783], [5.581, 4.514, 10.256], [11.696, 2.974, 1.805], [0.077, 2.379, 4.057], [5.107, 12.142, 1.021], [1.928, 1.215, 6.966], [11.086, 10.49, 0.806], [12.415, 8.554, 4.565], [0.212, 3.705, 13.656], [9.502, 6.831, 6.136], [1.945, 7.312, 13.738], [12.997, 4.454, 6.664], [6.079, 9.334, 7.13], [9.564, 3.3, 9.224], [3.285, 4.014, 6.762]]}}, "structure_relaxed_by_dft": {"cubic_cell_side_angstrom": 14.073, "positions_angstrom": {"Ge": [[0.589, 12.499, 2.418], [12.383, 5.936, 8.566], [4.883, 9.268, 13.079], [12.493, 5.766, 4.243], [7.395, 6.77, 2.35], [6.741, 3.616, 0.724], [10.547, 7.868, 8.349], [12.774, 8.645, 1.709], [0.958, 11.866, 9.893], [12.322, 10.433, 12.532], [7.292, 8.751, 10.688], [7.555, 4.475, 6.337], [6.699, 13.813, 0.067], [0.575, 2.115, 9.191], [0.876, 9.104, 4.828], [1.324, 2.092, 1.61], [5.702, 3.663, 8.059], [0.82, 8.318, 11.272], [10.362, 4.703, 3.304], [9.997, 1.838, 0.209], [7.948, 8.89, 5.539], [6.936, 2.306, 11.347], [13.56, 6.068, 0.577], [3.687, 0.461, 9.114], [7.018, 2.64, 3.171], [9.914, 13.549, 11.154]], "Te": [[1.861, 8.057, 7.549], [0.838, 11.184, 12.498], [10.096, 0.676, 8.769], [5.596, 5.957, 0.607], [9.024, 6.791, 10.246], [8.322, 12.885, 6.033], [2.443, 4.652, 12.426], [4.732, 8.177, 10.567], [3.566, 11.861, 9.288], [13.384, 13.768, 9.282], [12.336, 7.864, 12.01], [0.89, 6.137, 9.372], [8.542, 0.291, 1.858], [8.699, 3.803, 13.036], [4.823, 1.233, 3.576], [6.149, 1.037, 8.378], [6.714, 9.107, 3.204], [7.573, 9.37, 13.163], [7.592, 10.747, 8.976], [2.445, 1.562, 11.139], [11.657, 0.637, 12.692], [4.241, 11.913, 12.417], [7.367, 13.091, 11.682], [8.668, 2.31, 5.274], [12.535, 0.632, 5.129], [0.748, 5.713, 3.01], [6.493, 12.758, 3.973], [3.965, 6.871, 5.912], [12.114, 12.979, 2.949], [9.883, 10.724, 5.408], [13.763, 9.85, 8.811], [1.435, 13.889, 0.382], [9.833, 6.614, 1.493], [3.317, 3.5, 2.505], [2.247, 12.917, 4.334], [11.929, 4.15, 10.482], [10.652, 11.073, 10.626], [5.163, 1.899, 13.6], [0.538, 11.536, 6.062], [6.155, 5.147, 4.143], [1.145, 9.967, 2.072], [5.796, 4.647, 10.444], [11.758, 2.972, 1.713], [0.413, 2.303, 4.129], [5.159, 12.004, 1.044], [2.253, 1.319, 7.152], [11.292, 10.722, 0.869], [12.267, 8.45, 4.47], [0.208, 3.435, 13.625], [9.292, 6.594, 6.088], [1.904, 7.094, 13.799], [13.157, 4.516, 6.466], [6.027, 9.162, 7.283], [9.526, 3.316, 9.406], [3.495, 4.17, 6.698]]}}, "run_times": ["a learned potential's quench at 0.5 K/ps in LAMMPS, 4 melts to a run, 4 runs (400 atoms): 4,197 to 5,186 s each on 4 vCPUs (AMD EPYC, Intel Xeon).", "a learned potential's quench of 6 small cells in LAMMPS (81 atoms): 156 s on 4 vCPUs (Intel Xeon).", "r²SCAN-D3 relaxation, 6 runs (79 to 81 atoms): 152 to 741 s each on 16 vCPUs (AMD EPYC, Intel Xeon).", "r²SCAN-D3 single point, 6 runs (79 to 81 atoms): 11 to 29 s each on 16 vCPUs (AMD EPYC, Intel Xeon).", "HSE06 single point, 6 runs (79 to 81 atoms): 29 to 151 s each on 16 vCPUs (AMD EPYC, Intel Xeon)."]}